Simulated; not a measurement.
{"formula": "Ba3Zn2Ga9", "space_group": "Immm", "property": "Bader charges", "method": {"name": "r²SCAN, with Bader's analysis of the density", "program": "our DFT code", "known_error": "In our tests on over 100 crystals, our DFT code's and VASP's mean charges of an element differed by 0.01 e in the median, and by about 0.3 e at most, in perchlorates, where our DFT code's match a calculation with all the electrons."}, "notes": ["Sites are numbered by element in the order of the structure's list, and are given only where an element's atoms differ by 0.05 e or more.", "A Bader charge is not an oxidation state: in a salt it's usually smaller, and in an alloy it also counts how the atoms share the space.", "Our own script averages the atoms' charges, and gives any maximum of the density on a bond between two like atoms of a non-metal or metalloid to those atoms.", "Electrons between the atoms, as in an electride, count as an atom's unless the density has a maximum there."], "structure": {"cell": {"a": 4.625, "b": 10.003, "c": 13.749}, "sites": [["Ba", "2a", 0, 0, 0], ["Ba", "4i", 0, 0, 0.3114], ["Zn", "4h", 0, 0.2169, 0.5], ["Ga", "2d", 0.5, 0, 0.5], ["Ga", "8l", 0, 0.2725, 0.151], ["Ga", "8l", 0, 0.3643, 0.3399]], "relaxed_in": "r²SCAN", "starting_structure": "a guess, made by putting other elements into a known structure and scaling its cell"}, "values": {"mean_charges_e": {"Ba": 1.15, "Zn": -0.1, "Ga": -0.36}, "charges_of_unlike_sites_e": {"Ga1": -0.33, "Ga2": -0.32, "Ga3": -0.41}, "mean_basin_volumes_Å3": {"Ba": 25.4, "Zn": 20.2, "Ga": 22.4}}, "ground_state": {"method": "r²SCAN", "program": "our DFT code", "energy_above_hull_meV_per_atom": 127, "magnetic_order": "none"}, "run_times": {"this_property": ["Our DFT code, r²SCAN single point with Bader charges (14 atoms, 288 k-points): 23 s on 16 vCPUs (Intel Xeon)."]}}